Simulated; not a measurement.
{"material": "amorphous Si₇₈Al₁₂Ti₁₀ oxide", "family": "silicate, aluminate and oxynitride glasses", "design": {"Al": 12, "Mg": 0, "Sr": 0, "La": 0, "Y": 0, "Sc": 0, "Ta": 0, "Ti": 10, "nitrogen": 0}, "nominal_atomic_percent": {"Si": 26.53, "Al": 4.08, "Ti": 3.4, "O": 65.99}, "method": "One small cell of this glass, which a learned potential quenched from the melt. r²SCAN in the DFT code relaxed the atoms without spin, in a cell whose volume the potential had set, and HSE06 was run on the result. A gap lies between a cell's highest filled and lowest empty levels at Γ, so tail and defect states count. The formation energy is from the elements' crystals and O₂ and N₂ molecules, with no correction. The quench is many orders of magnitude faster than any real melt's, and the glass has no hydrogen or pores, so a deposited film may be denser or lighter. This composition may crystallise or unmix when it is really melted.", "check_against_measurements": "None of these values has been checked against measurements.", "atoms_in_the_cell": {"Al": 4, "O": 54, "Si": 21, "Ti": 3}, "shows_crystalline_order": false, "formation_energy_ev_per_atom": -2.979, "r2scan_gap_ev": 3.678, "hse06_gap_ev": 5.014, "relaxation": {"converged": true, "steps": 6, "energy_change_ev": -0.093, "largest_force_left_ev_per_angstrom": 0.047}, "structure_from_the_learned_potential": {"cubic_cell_side_angstrom": 10.741, "positions_angstrom": {"Al": [[1.864, 6.471, 1.851], [2.096, 9.551, 0.682], [7.887, 4.974, 2.012], [1.196, 1.224, 10.629]], "O": [[1.244, 6.074, 6.023], [8.199, 9.138, 6.935], [8.467, 10.419, 10.632], [9.594, 5.735, 9.495], [6.393, 0.848, 1.13], [1.018, 3.81, 5.031], [8.35, 3.382, 1.492], [5.528, 3.671, 5.895], [1.132, 8.27, 4.716], [6.874, 1.161, 7.549], [6.849, 6.055, 8.814], [10.575, 10.201, 6.209], [2.243, 1.617, 9.302], [4.629, 2.897, 1.283], [8.235, 5.67, 6.463], [3.29, 3.316, 7.41], [1.567, 1.373, 6.844], [8.158, 10.233, 4.572], [9.719, 8.092, 10.655], [4.366, 0.794, 2.824], [6.295, 2.492, 3.304], [8.027, 3.456, 8.189], [4.759, 7.48, 9.273], [2.163, 2.206, 3.347], [0.725, 6.264, 0.592], [4.618, 5.634, 7.388], [7.995, 2.617, 5.623], [7.688, 5.19, 3.93], [10.713, 1.501, 4.779], [4.766, 4.861, 9.846], [10.322, 9.582, 3.042], [8.949, 6.129, 1.376], [6.071, 9.103, 0.258], [3.455, 9.317, 10.453], [3.415, 4.863, 5.195], [10.544, 3.194, 2.787], [3.417, 5.879, 1.39], [5.922, 9.967, 6.062], [10.01, 9.811, 8.666], [2.124, 10.362, 3.62], [1.631, 5.83, 3.421], [4.141, 0.908, 7.34], [1.743, 8.395, 2.033], [2.28, 0.567, 1.23], [9.089, 1.054, 2.5], [10.549, 2.062, 0.444], [5.453, 9.942, 8.688], [9.71, 6.826, 4.651], [9.637, 1.616, 7.29], [7.779, 9.549, 2.187], [10.437, 7.789, 7.004], [6.234, 5.264, 1.605], [7.216, 7.715, 4.981], [0.56, 10.19, 10.728]], "Si": [[2.772, 0.842, 2.784], [0.084, 1.05, 6.331], [7.142, 10.17, 0.835], [8.105, 2.172, 7.198], [7.315, 9.257, 5.574], [0.723, 2.662, 3.974], [4.909, 8.969, 9.858], [2.826, 1.789, 7.789], [5.46, 1.771, 2.085], [5.227, 6.017, 8.838], [5.589, 0.151, 7.397], [9.811, 9.609, 10.226], [1.874, 5.159, 4.838], [0.245, 7.239, 5.59], [9.942, 6.495, 0.187], [1.08, 9.152, 3.4], [8.867, 10.323, 3.108], [9.78, 9.24, 7.209], [9.594, 2.407, 1.712], [4.177, 4.345, 6.526], [8.19, 6.387, 5.01]], "Ti": [[8.333, 5.243, 8.27], [6.819, 3.526, 4.664], [4.699, 4.732, 0.92]]}}, "structure_relaxed_by_dft": {"cubic_cell_side_angstrom": 10.741, "positions_angstrom": {"Al": [[1.839, 6.425, 1.847], [2.104, 9.536, 0.666], [7.847, 4.998, 1.972], [1.229, 1.252, 10.645]], "O": [[1.198, 6.054, 6.022], [8.199, 9.158, 6.912], [8.493, 10.44, 10.646], [9.552, 5.768, 9.469], [6.409, 0.845, 1.177], [1.078, 3.766, 5.059], [8.366, 3.413, 1.471], [5.531, 3.717, 5.878], [1.126, 8.249, 4.699], [6.878, 1.156, 7.543], [6.839, 5.945, 8.857], [10.617, 10.173, 6.205], [2.279, 1.638, 9.311], [4.605, 2.869, 1.33], [8.187, 5.686, 6.435], [3.292, 3.323, 7.386], [1.573, 1.369, 6.859], [8.162, 10.256, 4.575], [9.776, 8.111, 10.657], [4.389, 0.783, 2.878], [6.311, 2.51, 3.323], [8.086, 3.435, 8.178], [4.818, 7.462, 9.296], [2.141, 2.197, 3.287], [0.698, 6.207, 0.588], [4.617, 5.642, 7.401], [7.994, 2.621, 5.62], [7.678, 5.209, 3.914], [10.739, 1.478, 4.773], [4.706, 4.834, 9.87], [10.329, 9.621, 3.052], [8.901, 6.167, 1.343], [6.108, 9.125, 0.243], [3.479, 9.282, 10.462], [3.412, 4.919, 5.204], [10.51, 3.229, 2.841], [3.404, 5.865, 1.43], [5.915, 9.977, 6.044], [9.986, 9.812, 8.651], [2.141, 10.353, 3.635], [1.572, 5.804, 3.429], [4.152, 0.92, 7.341], [1.709, 8.387, 2.019], [2.315, 0.535, 1.23], [9.067, 1.078, 2.492], [10.597, 2.086, 0.503], [5.447, 9.929, 8.669], [9.68, 6.852, 4.636], [9.63, 1.564, 7.257], [7.803, 9.541, 2.192], [10.417, 7.778, 6.989], [6.182, 5.251, 1.617], [7.201, 7.745, 4.956], [0.586, 10.217, 10.684]], "Si": [[2.79, 0.826, 2.787], [0.104, 1.022, 6.316], [7.168, 10.18, 0.848], [8.115, 2.156, 7.192], [7.309, 9.275, 5.562], [0.737, 2.661, 3.971], [4.938, 8.96, 9.86], [2.836, 1.803, 7.791], [5.466, 1.77, 2.122], [5.214, 5.972, 8.869], [5.586, 0.149, 7.388], [9.829, 9.624, 10.22], [1.86, 5.159, 4.848], [0.223, 7.23, 5.572], [9.923, 6.498, 0.164], [1.088, 9.155, 3.398], [8.87, 10.347, 3.112], [9.778, 9.234, 7.199], [9.601, 2.44, 1.735], [4.172, 4.37, 6.518], [8.161, 6.41, 4.992]], "Ti": [[8.325, 5.235, 8.241], [6.831, 3.552, 4.673], [4.659, 4.707, 0.945]]}}, "run_times": ["a learned potential's quench at 7 K/ps in LAMMPS, 4 melts to a run, 4 runs (400 atoms): 3,685 to 3,725 s each on 4 vCPUs (AMD EPYC).", "a learned potential's quench of 6 small cells in LAMMPS (79 atoms): 192 s on 4 vCPUs (AMD EPYC).", "r²SCAN relaxation, 6 runs (77 to 82 atoms): 52 to 97 s each on 16 vCPUs (AMD EPYC, Intel Xeon).", "r²SCAN single point, 6 runs (77 to 82 atoms): 8 to 22 s each on 16 vCPUs (Intel Xeon).", "HSE06 single point, 6 runs (77 to 82 atoms): 13 to 33 s each on 16 vCPUs (AMD EPYC, Intel Xeon)."]}